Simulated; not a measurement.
{"material": "amorphous Al₆₀Si₄₀ oxynitride with 35% N", "family": "silicate, aluminate and oxynitride glasses", "design": {"Al": 60, "Mg": 0, "Sr": 0, "La": 0, "Y": 0, "Sc": 0, "Ta": 0, "Ti": 0, "nitrogen": 35}, "nominal_atomic_percent": {"Al": 24.52, "Si": 16.35, "O": 38.44, "N": 20.7}, "method": "One small cell of this glass, which a learned potential quenched from the melt. r²SCAN in the DFT code relaxed the atoms without spin, in a cell whose volume the potential had set, and HSE06 was run on the result. A gap lies between a cell's highest filled and lowest empty levels at Γ, so tail and defect states count. The formation energy is from the elements' crystals and O₂ and N₂ molecules, with no correction. The quench is many orders of magnitude faster than any real melt's, and the glass has no hydrogen or pores, so a deposited film may be denser or lighter. This composition may crystallise, unmix or lose nitrogen when it is really melted.", "check_against_measurements": "None of these values has been checked against measurements.", "atoms_in_the_cell": {"Al": 19, "N": 17, "O": 31, "Si": 14}, "shows_crystalline_order": false, "formation_energy_ev_per_atom": -2.315, "r2scan_gap_ev": 3.567, "hse06_gap_ev": 4.471, "relaxation": {"converged": true, "steps": 8, "energy_change_ev": -0.079, "largest_force_left_ev_per_angstrom": 0.014}, "structure_from_the_learned_potential": {"cubic_cell_side_angstrom": 9.858, "positions_angstrom": {"Al": [[6.12, 6.687, 3.845], [1.073, 0.569, 1.634], [9.201, 3.203, 6.209], [8.565, 8.092, 5.134], [7.798, 7.584, 8.299], [4.563, 7.801, 9.602], [0.491, 4.551, 1.143], [7.113, 0.151, 0.252], [4.031, 1.942, 5.036], [2.337, 4.499, 6.053], [9.679, 8.079, 0.088], [3.166, 2.85, 1.778], [3.196, 6.726, 7.222], [1.353, 2.797, 3.716], [0.712, 0.894, 6.665], [9.081, 1.13, 4.379], [9.123, 2.328, 9.154], [2.216, 1.591, 9.284], [4.88, 3.875, 6.674]], "N": [[2.42, 8.846, 3.613], [4.031, 5.894, 8.909], [0.879, 8.618, 1.379], [2.909, 1.01, 1.118], [8.877, 4.821, 6.854], [6.185, 4.321, 0.16], [0.187, 7.128, 4.547], [2.274, 8.047, 6.288], [0.006, 9.547, 5.41], [1.694, 5.193, 7.672], [2.173, 0.645, 7.724], [9.553, 4.024, 9.446], [7.612, 7.37, 6.524], [9.314, 6.744, 8.862], [5.073, 9.83, 2.942], [6.886, 5.285, 4.821], [4.044, 0.197, 5.579]], "O": [[5.258, 1.886, 0.87], [6.212, 5.086, 7.37], [4.014, 8.337, 7.971], [0.685, 2.262, 5.382], [8.268, 9.019, 9.266], [1.354, 4.551, 4.546], [9.556, 5.229, 2.556], [7.301, 8.054, 3.763], [4.185, 4.209, 1.951], [1.708, 5.604, 0.415], [9.283, 1.901, 7.434], [0.303, 1.396, 3.017], [8.225, 2.885, 4.776], [3.87, 5.414, 6.183], [7.589, 0.039, 1.875], [3.547, 8.029, 1.176], [5.563, 2.989, 5.187], [1.491, 3.39, 2.032], [6.27, 7.038, 9.159], [0.507, 1.346, 0.095], [2.048, 6.395, 2.797], [5.408, 9.402, 0.204], [5.972, 6.103, 2.217], [3.077, 2.307, 3.608], [6.622, 3.541, 2.742], [7.43, 0.566, 4.407], [4.76, 7.584, 4.443], [5.289, 2.77, 8.045], [7.398, 1.809, 9.455], [2.83, 3.292, 9.489], [3.278, 3.024, 6.233]], "Si": [[3.18, 9.377, 6.924], [1.302, 8.372, 4.933], [2.224, 7.887, 2.143], [7.5, 5.696, 6.342], [0.736, 5.859, 3.615], [9.814, 5.248, 8.271], [5.975, 2.718, 9.485], [2.609, 4.907, 9.159], [6.792, 9.568, 3.219], [4.511, 0.427, 1.344], [5.723, 4.58, 1.817], [4.064, 9.019, 4.183], [5.705, 5.503, 8.91], [6.833, 3.668, 4.33]]}}, "structure_relaxed_by_dft": {"cubic_cell_side_angstrom": 9.858, "positions_angstrom": {"Al": [[6.124, 6.701, 3.844], [1.089, 0.537, 1.642], [9.211, 3.205, 6.194], [8.575, 8.084, 5.145], [7.805, 7.584, 8.284], [4.552, 7.804, 9.606], [0.48, 4.573, 1.153], [7.12, 0.148, 0.249], [4.039, 1.941, 5.027], [2.347, 4.491, 6.058], [9.705, 8.046, 0.082], [3.15, 2.884, 1.759], [3.218, 6.74, 7.214], [1.363, 2.792, 3.713], [0.704, 0.886, 6.677], [9.088, 1.113, 4.371], [9.128, 2.331, 9.17], [2.219, 1.589, 9.284], [4.887, 3.886, 6.66]], "N": [[2.413, 8.832, 3.612], [4.017, 5.893, 8.906], [0.877, 8.59, 1.386], [2.904, 1.018, 1.125], [8.855, 4.813, 6.85], [6.186, 4.331, 0.16], [0.188, 7.12, 4.559], [2.275, 8.043, 6.289], [0.003, 9.541, 5.419], [1.674, 5.161, 7.676], [2.17, 0.644, 7.727], [9.543, 4.024, 9.461], [7.583, 7.377, 6.517], [9.312, 6.735, 8.841], [5.071, 9.82, 2.938], [6.893, 5.292, 4.807], [4.029, 0.198, 5.572]], "O": [[5.242, 1.898, 0.853], [6.203, 5.098, 7.376], [4.014, 8.343, 7.972], [0.689, 2.254, 5.385], [8.27, 9.015, 9.258], [1.347, 4.54, 4.553], [9.544, 5.254, 2.561], [7.311, 8.068, 3.75], [4.188, 4.226, 1.969], [1.707, 5.621, 0.426], [9.29, 1.913, 7.443], [0.331, 1.373, 3.03], [8.247, 2.896, 4.75], [3.872, 5.41, 6.195], [7.588, 0.066, 1.874], [3.549, 8.001, 1.186], [5.579, 2.996, 5.177], [1.47, 3.392, 2.033], [6.262, 7.041, 9.157], [0.508, 1.339, 0.102], [2.062, 6.375, 2.82], [5.407, 9.407, 0.205], [5.981, 6.116, 2.217], [3.086, 2.317, 3.6], [6.619, 3.541, 2.737], [7.427, 0.585, 4.4], [4.766, 7.594, 4.441], [5.304, 2.769, 8.034], [7.396, 1.809, 9.454], [2.821, 3.296, 9.526], [3.304, 3.023, 6.23]], "Si": [[3.175, 9.376, 6.919], [1.3, 8.364, 4.935], [2.228, 7.857, 2.15], [7.491, 5.705, 6.33], [0.739, 5.854, 3.619], [9.799, 5.224, 8.264], [5.972, 2.724, 9.483], [2.592, 4.91, 9.168], [6.788, 9.576, 3.219], [4.507, 0.437, 1.351], [5.725, 4.593, 1.819], [4.05, 9.011, 4.184], [5.688, 5.512, 8.909], [6.849, 3.674, 4.318]]}}, "run_times": ["a learned potential's quench at 7 K/ps in LAMMPS, 4 melts to a run, 4 runs (399 to 401 atoms): 3,792 to 5,922 s each on 4 vCPUs (AMD EPYC, Intel Xeon).", "a learned potential's quench of 6 small cells in LAMMPS (83 atoms): 231 s on 4 vCPUs (Intel Xeon).", "r²SCAN relaxation, 6 runs (81 to 83 atoms): 14 to 33 s each on 16 vCPUs (AMD EPYC, Intel Xeon).", "r²SCAN single point, 6 runs (81 to 83 atoms): 6 to 9 s each on 16 vCPUs (AMD EPYC, Intel Xeon).", "HSE06 single point, 6 runs (81 to 83 atoms): 11 to 21 s each on 16 vCPUs (AMD EPYC, Intel Xeon)."]}